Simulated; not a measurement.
{"property": "nucleation of a metal on a surface: a small cluster, flat against heaped", "metal": "Ti", "atoms": 6, "substrate": "bare rutile TiO₂(110)", "series": ["Ti clusters on bare rutile TiO₂(110), by the number of atoms", "Clusters of 6 atoms on bare rutile TiO₂(110), by the metal", "Clusters of 6 Ti atoms, by the substrate"], "slab": "The slab was cut from the bulk crystal, with 3 trilayers, of which the lowest is held. Its back has split water, which stands in for the crystal below. Its cell has 126 atoms. Binding on this face swings with the number of layers. The slab's highest filled level lies in its lower half, about 0.3 eV inside the upper half's gap.", "method": "Plane-wave PAW DFT, with a dipole correction, a 2×2 k-mesh and 0.03 eV of Gaussian smearing, from which the energies are extrapolated to none. r²SCAN+rVV10 (cutoff 570 eV) chose the structures. PBEsol (510 eV) and rev-vdW-DF2 (510 eV) relaxed those again wherever they give a value, with no wider search. All are on r²SCAN+rVV10's lattice. HSE06+D3(BJ) (510 eV) gives single points on r²SCAN+rVV10's structures. In the DFT code each final energy had a search for lower electronic states with collinear spins, which doesn't try every magnetic order. There is no spin–orbit, zero-point or thermal term, and no vibrations were calculated. The free atom is in each method's lowest state, which needn't be the real atom's.", "search": "The learned potentials PET-MAD-S v1.6.0 and PET-OMat-S v1.0.0 (with D3) and a third one relaxed 530 random, grown and altered starts, and any that split or came within 4.3 Å of its periodic image was dropped. r²SCAN+rVV10 at 450 eV on a 1×1 k-mesh shifted off Γ began to relax 26 of their low structures, and went on with 6, of which 4 had the full settings. A potential also chose some of the relaxations' steps, but every structure here ends on DFT's own forces (at most 0.06 eV/Å, or 0.08 in the other relaxed methods).", "definitions": "A cluster is heaped if an atom sits on top of others, or stands over 1.2 Å above one and clearly further from the slab, so an upright one counts. Any other is called flat, and can be tilted, puckered or even three-dimensional. Either may be a saddle. One under which a bond of the slab has parted counts apart, as reacted. Reactions, alloying and defects weren't searched for. But for their difference, the energies are of the lower of flat and heaped, and a positive binding is a gain.", "known_errors": "This method missed our own marks against measurements. In r²SCAN+rVV10, dimers' binding on metals had a median error of 47% (0.09 eV; always guessing the measured median gives 34%), too strong in 6 of 14, with the right sign in 10 of 11 changes over 0.1 eV. Lone atoms' binding, nearly all on metals, had a median error of 26% (0.53 eV; always guessing the measured median gives 15%), too strong in 21 of 26, with the right sign in 48 of 62 changes over 0.1 eV. Whether the flat cluster of six is the lower gave the observed wetting in 50 of 59 pairs, and wrongly said 'wets' in 9 and 'does not wet' in 0, while guessing that metals alone are wetted gets 50. No nitride, silica or passivated face was among these. A search of twice the effort from another seed, on 25 random pairs of this sort, ended over 0.1 eV lower for 8 of 129 structures and as much higher for 1 (by at most 1.2 eV, or 11% of that one's binding against free atoms). It found 6 forms that the first hadn't, and missed 3. With a denser mesh (and a metal one layer thicker) or a wider sheet, the binding per atom of 12 clusters of four against free atoms moved by at most 0.09 eV (2%). Heaped less flat moved by at most 0.11 eV (10% of its mean size), but for one case whose new search missed the lowest heap, by 2.0 eV.", "doubts": ["Some of these results are doubtful; see the notes after them."], "note": "Its flat form's atoms differ in height by 1.4 Å, so that form isn't a level layer.", "energies_eV": {"heaped less flat, for the whole cluster (positive if flat is lower)": {"r²SCAN+rVV10": -0.03, "rev-vdW-DF2": -0.13, "HSE06+D3(BJ)": -0.07}, "binding per atom, against lone adatoms": {"r²SCAN+rVV10": -0.61, "PBEsol": -0.63, "rev-vdW-DF2": -0.64, "HSE06+D3(BJ)": -0.32}, "binding of the last atom, against a lone adatom": {"r²SCAN+rVV10": -1.78}, "energy per atom over the bulk metal": {"r²SCAN+rVV10": 0.25, "PBEsol": 0.28, "rev-vdW-DF2": 0.26}, "binding per atom, against free atoms": {"r²SCAN+rVV10": 4.63, "PBEsol": 5.54, "rev-vdW-DF2": 5.13, "HSE06+D3(BJ)": 4.38}, "binding against two clusters, of 4 and 2 atoms": {"r²SCAN+rVV10": -2.08, "HSE06+D3(BJ)": -1.33}, "binding against two clusters, of 3 and 3 atoms": {"r²SCAN+rVV10": -1.51}}, "agreement_on_the_sign": {"heaped less flat, for the whole cluster (positive if flat is lower)": "too close to tell, as a value is within 0.05 eV of zero", "binding per atom, against lone adatoms": "all 4 methods agree"}, "changes_of_form": ["In PBEsol the flat cluster reacted with the surface."], "reacted_over_the_lowest_intact_in_r²SCAN+rVV10_eV": -2.44, "structures_in_r²SCAN+rVV10": {"surface_cell_ang": [[10.97, 0.0], [3.31, 10.46]], "flat": {"shape": "three-dimensional", "raised_atoms": 0, "distances_between_neighbours_ang": [2.56, 2.62, 2.62, 2.77, 2.8, 2.88, 2.91, 2.91, 2.92], "each_atom's_nearest_in_the_slab_ang": ["O 1.94, O 2.02", "O 1.89, O 1.93, O 2.00", "Ti 2.91", "O 1.81, O 2.03", "O 1.99, O 1.99, O 2.09", "O 1.98, O 1.98, O 2.10"], "heights_over_the_clean_slab's_highest_atom_but_H_ang": [0.51, 0.73, 1.89, 1.47, 0.69, 0.78], "largest_move_of_a_slab_atom_but_H_ang": 0.47, "bader_charge_e": 5.07, "atoms'_Hirshfeld_moments_muB": [0.1, -0.3, -1.2, -1.0, 0.3, 0.6], "moment_of_the_cell_muB": 1.5, "work_function_eV": 3.38, "binding_within_the_cluster_lifted_off_and_frozen_eV": 10.52, "binding_of_that_frozen_cluster_to_the_slab_eV": 17.22, "distance_to_its_periodic_image_ang": 6.2, "atoms_from_its_middle_ang": ["Ti -2.07 -0.65 -0.50", "Ti 2.70 -0.82 -0.29", "Ti 0.26 -0.08 0.88", "Ti -1.96 1.72 0.46", "Ti 0.24 -2.40 -0.32", "Ti 0.82 2.24 -0.23"], "nearest_slab_atoms_ang": ["O -1.14 2.60 -0.89", "O 2.26 -2.58 -0.85", "O 2.53 -0.28 -2.13", "O -1.47 -0.04 -2.24", "O 1.11 4.07 -0.90", "O 1.01 1.82 -2.16", "O 0.20 -2.08 -2.29", "O 0.09 -4.30 -0.92", "O 4.63 -0.92 -0.78", "O -3.39 0.87 -0.69", "O -3.60 -1.70 -1.78", "Ti -1.73 -2.18 -2.50", "Ti 3.81 -1.93 -2.34", "Ti -0.14 3.49 -2.47", "Ti 1.40 -3.77 -2.41", "Ti 0.49 -0.08 -2.02", "Ti -2.64 1.62 -2.44", "Ti 3.07 1.67 -2.39", "Ti -4.99 -0.23 -2.00", "O -3.64 3.23 -2.07"]}, "heaped": {"shape": "three-dimensional", "raised_atoms": 1, "distances_between_neighbours_ang": [2.57, 2.62, 2.7, 2.75, 2.76, 2.93, 2.97, 3.04, 3.16], "each_atom's_nearest_in_the_slab_ang": ["O 1.98, O 2.03, O 2.11", "O 2.02, O 2.18", "Ti 2.93", "O 1.84, O 1.94, O 1.95", "O 1.84, O 1.95, O 1.96", "O 1.97, O 2.04, O 2.11"], "heights_over_the_clean_slab's_highest_atom_but_H_ang": [0.73, 0.82, 1.95, 0.66, 0.67, 0.72], "largest_move_of_a_slab_atom_but_H_ang": 0.47, "bader_charge_e": 5.12, "atoms'_Hirshfeld_moments_muB": [-0.1, 1.5, 1.1, -0.1, 0.2, 0.7], "moment_of_the_cell_muB": 5.0, "work_function_eV": 3.33, "binding_within_the_cluster_lifted_off_and_frozen_eV": 9.77, "binding_of_that_frozen_cluster_to_the_slab_eV": 18.0, "distance_to_its_periodic_image_ang": 5.5, "atoms_from_its_middle_ang": ["Ti -0.30 1.80 -0.19", "Ti 2.74 1.77 -0.10", "Ti -0.69 -0.43 1.02", "Ti -0.46 -2.86 -0.26", "Ti -2.90 0.45 -0.26", "Ti 1.61 -0.73 -0.21"], "nearest_slab_atoms_ang": ["O 1.32 -2.76 -0.71", "O -2.31 2.12 -0.77", "O -1.08 -4.63 -0.74", "O -4.79 0.39 -0.72", "O -1.06 -2.42 -2.07", "O -2.66 -0.25 -2.07", "O 1.30 -0.60 -2.15", "O -0.24 1.47 -2.14", "O 3.80 1.31 -1.75", "O -0.10 3.72 -0.82", "O 3.50 -1.14 -0.83", "O 2.35 3.22 -1.69", "Ti 1.70 1.31 -2.24", "Ti -3.83 1.41 -2.38", "Ti 0.13 -4.04 -2.43", "Ti -1.36 3.24 -2.29", "Ti 2.66 -2.22 -2.27", "Ti -0.69 -0.47 -1.90", "Ti 4.24 3.16 -2.39"]}, "reacted": {"shape": "three-dimensional", "distances_between_neighbours_ang": [2.77, 2.82, 2.91, 2.95, 2.95, 2.99, 3.08, 3.26], "each_atom's_nearest_in_the_slab_ang": ["O 1.98, O 2.04, O 2.04", "O 1.96, O 1.99, O 2.03", "O 1.97, O 2.02, O 2.03", "O 1.88, O 1.96, O 2.02, O 2.04, O 2.14", "O 1.88, O 1.93, O 2.08", "O 1.93, O 2.03, O 2.17, O 2.19"], "heights_over_the_clean_slab's_highest_atom_but_H_ang": [0.7, 0.65, 0.79, -1.17, 0.65, 0.61], "slab_bonds_parted": {"O–Ti": 5}, "largest_move_of_a_slab_atom_but_H_ang": 2.25, "bader_charge_e": 7.67, "atoms'_Hirshfeld_moments_muB": [1.1, 1.0, 0.7, 0.2, -0.1, 0.5], "moment_of_the_cell_muB": 7.5, "work_function_eV": 3.35, "distance_to_its_periodic_image_ang": 6.2, "atoms_from_its_middle_ang": ["Ti 0.59 -2.25 0.33", "Ti 2.98 -0.53 0.28", "Ti 0.92 1.57 0.42", "Ti -1.52 -2.24 -1.54", "Ti -1.51 0.24 0.28", "Ti -1.47 3.22 0.24"], "nearest_slab_atoms_ang": ["O -2.15 -3.99 -1.24", "O -0.87 1.64 1.37", "O 0.44 3.45 0.08", "O -3.36 0.49 -0.21", "O 2.76 -0.34 -1.66", "O 0.43 -2.06 -1.64", "O 4.87 -0.93 -0.22", "O 1.32 1.80 -1.55", "O -3.49 -1.78 -1.65", "O 2.54 -2.45 -0.23", "O 0.23 -4.18 -0.24", "O -1.45 -2.21 -3.58", "O -1.36 -0.12 -1.76", "O -3.28 3.30 -0.94", "O -1.18 4.83 -1.21", "Ti -2.63 -0.69 -3.23", "Ti -2.38 1.69 -1.66", "Ti 1.65 -3.71 -1.58", "Ti 0.72 -0.13 -1.59", "Ti 0.12 3.28 -1.87", "Ti 3.94 -1.96 -1.76", "Ti 3.32 1.63 -1.62", "Ti -4.01 -3.75 -1.80", "Ti -0.63 -5.28 -1.58", "Ti -3.03 5.14 -1.76", "O -1.15 2.41 -2.93", "O 0.39 -4.55 -2.91", "O 5.17 1.49 -1.18"]}}, "states_in_HSE06+D3(BJ)": {"flat": {"moment_of_the_cell_muB": 0.0, "work_function_eV": 3.13}, "heaped": {"moment_of_the_cell_muB": 3.5, "work_function_eV": 3.31}, "clean slab": {"band_edges_from_the_vacuum_on_a_2x2_mesh_through_Gamma_eV": [-8.27, -4.88]}, "D3's_part_of_heaped_less_flat_which_can_jump_with_coordination_eV": -0.08}, "lone_adatom": {"binding_against_the_free_atom_eV": {"r²SCAN+rVV10": 5.24, "PBEsol": 6.17, "rev-vdW-DF2": 5.77, "HSE06+D3(BJ)": 4.7}, "in_r²SCAN+rVV10": {"each_atom's_nearest_in_the_slab_ang": ["O 1.78, O 1.78, O 1.84"], "heights_over_the_clean_slab's_highest_atom_but_H_ang": [0.7], "largest_move_of_a_slab_atom_but_H_ang": 0.55, "bader_charge_e": 1.77, "atoms'_Hirshfeld_moments_muB": [0.8], "moment_of_the_cell_muB": 2.9, "work_function_eV": 4.08}}, "free_atom's_unpaired_electrons": {"r²SCAN+rVV10": 4.0, "PBEsol": 4.0, "rev-vdW-DF2": 3.5, "HSE06+D3(BJ)": 2.0}, "bulk_metal_cohesive_energy_eV": {"r²SCAN+rVV10": 4.88, "PBEsol": 5.82, "rev-vdW-DF2": 5.38}, "clean_slab_in_r²SCAN+rVV10": {"band_edges_from_the_vacuum_on_a_2x2_mesh_through_Gamma_eV": [-7.53, -5.3]}, "other_runs": "Those of the lone adatom, the clean slab and the other references are in this pair's record of two atoms, and each smaller cluster's in its own.", "notes_on_the_results": {"doubts": ["The lone adatom is only metastable. A separate search found one that stretches or opens a bond of the surface, and is more strongly bound by 0.87 eV in r²SCAN+rVV10 (14% of its binding).", "With 4 and 6 Ti a learned potential gave a lower structure that came too near its periodic image, such as an endless chain, so a larger cell may hold a lower and longer shape.", "With 2, 3, 4, 5 and 6 Ti a reacted structure lies lower in r²SCAN+rVV10, so the intact ones that the energies use are only metastable.", "The program questioned the state or energy of the lone adatom in HSE06+D3(BJ) (excitonic_instability), the flat cluster in HSE06+D3(BJ) (excitonic_instability, unconfirmed_state) and the heaped cluster in HSE06+D3(BJ) (excitonic_instability)."]}, "run_times": ["relaxations with a learned potential, and not DFT, 5 runs (132 atoms): 2 to 51 s each on one shared H100.", "search for a cluster's structures on the learned potential PET-MAD-S v1.6.0 (132 atoms): 1,343 s on 8 vCPUs (AMD EPYC).", "search for a cluster's structures on the learned potential PET-OMat-S v1.0.0 (132 atoms): 1,448 s on 8 vCPUs (AMD EPYC).", "r²SCAN+rVV10 points of a first look at a cluster, in the DFT code, 12 runs (132 atoms): 306 to 1,226 s each on 8 vCPUs (AMD EPYC, Intel Xeon).", "r²SCAN+rVV10 points of a first look at a cluster (first steps chosen on PET-MAD-S v1.6.0, corrected to them), in the DFT code, 7 runs (132 atoms): 237 to 1,357 s each on 8 vCPUs (AMD EPYC, Intel Xeon).", "r²SCAN+rVV10 points of a first look at a cluster (first steps chosen on PET-OMat-S v1.0.0, corrected to them), in the DFT code, 7 runs (132 atoms): 253 to 689 s each on 8 vCPUs (AMD EPYC, Intel Xeon).", "r²SCAN+rVV10 points that relax a cluster, in the DFT code, 3 runs (132 atoms): 885 to 1,011 s each on 8 vCPUs (Intel Xeon).", "r²SCAN+rVV10 points that relax a cluster (first steps chosen on PET-OMat-S v1.0.0, corrected to them), in the DFT code (132 atoms): 618 s on 8 vCPUs (Intel Xeon).", "r²SCAN+rVV10 points that relax a cluster (first steps chosen on PET-MAD-S v1.6.0, corrected to them), in the DFT code, 2 runs (132 atoms): 964 to 1,450 s each on 8 vCPUs (Intel Xeon).", "r²SCAN+rVV10 points that relax a cluster, with the search for lower states (first steps chosen on PET-MAD-S v1.6.0, corrected to them), in the DFT code, 2 runs (132 atoms): 1,378 to 5,981 s each on 16 vCPUs (AMD EPYC, Intel Xeon).", "r²SCAN+rVV10 points that relax a cluster, with the search for lower states, in the DFT code (132 atoms): 4,221 s on 16 vCPUs (AMD EPYC).", "r²SCAN+rVV10 points that relax a cluster, with the search for lower states (first steps chosen on PET-OMat-S v1.0.0, corrected to them), in the DFT code (132 atoms): 8,283 s on 16 vCPUs (Intel Xeon).", "PBEsol points that relax a cluster, with the search for lower states (first steps chosen on PET-OMat-S v1.0.0, corrected to them), in the DFT code (132 atoms): 3,385 s on 16 vCPUs (Intel Xeon).", "rev-vdW-DF2 points that relax a cluster, with the search for lower states (first steps chosen on PET-OMat-S v1.0.0, corrected to them), in the DFT code (132 atoms): 1,150 s on 16 vCPUs (Intel Xeon).", "HSE06+D3(BJ) single point of a cluster on its slab, with the search for lower states, in the DFT code, 2 runs (132 atoms): 254 to 499 s each on one H100.", "r²SCAN+rVV10 single points of a cluster lifted off its slab, with the search for lower states, in the DFT code, 2 runs (6 atoms): 1,480 to 1,639 s each on 8 vCPUs (AMD EPYC).", "PBEsol points that relax a cluster, with the search for lower states, in the DFT code (132 atoms): 1,455 s on 16 vCPUs (Intel Xeon).", "rev-vdW-DF2 points that relax a cluster, with the search for lower states, in the DFT code (132 atoms): 2,427 s on 16 vCPUs (AMD EPYC)."]}